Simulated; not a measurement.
{"series": "Diffusion of Mg in place of Co, with one Co vacancy, along grain boundaries of CoAl (CsCl type)", "what_changes": "the boundary", "about": "These values are gathered from the members' own records, and the series may have further members that aren't given here. A pair of members is compared in the methods that have both. The methods disagree on it if two put it in opposite orders, each by more than any stated margin, and it's otherwise too close to tell if one is within that margin. Signs are counted likewise. A percentage is null where the mean size is within the margin. Agreement between methods doesn't show that they're right.", "quantities": [{"quantity": "migration barrier in the easiest direction, in eV", "methods_and_checks": ["Each migration barrier counts from the lowest state in its own cell, so a boundary that binds the mover can have a higher one than the crystal and still carry more. A migration barrier leaves out the cost of forming the defect. Antisites weren't sought beside a guest, while one of the host's own defects stands for any small group that was found with that atom less or more. Too few measurements could be compared to pass or fail our migration barriers in conducting compounds. The mean error of r²SCAN was 1.56 eV for 3 loosely measured activation energies of guests in films of TiN (205% of their size, with all of ours too high). Such measurements disagree widely, and a film may have open gaps between its grains."], "members": [{"member": "Σ3 (112)[1-10] symmetric tilt boundary"}, {"member": "Σ5 (310)[001] symmetric tilt boundary"}]}, {"quantity": "segregation energy of the lowest state, in eV (negative where it's bound)", "methods_and_checks": ["Each migration barrier counts from the lowest state in its own cell, so a boundary that binds the mover can have a higher one than the crystal and still carry more. A migration barrier leaves out the cost of forming the defect. Antisites weren't sought beside a guest, while one of the host's own defects stands for any small group that was found with that atom less or more. Too few measurements could be compared to pass or fail our migration barriers in conducting compounds. The mean error of r²SCAN was 1.56 eV for 3 loosely measured activation energies of guests in films of TiN (205% of their size, with all of ours too high). Such measurements disagree widely, and a film may have open gaps between its grains."], "members": [{"member": "Σ3 (112)[1-10] symmetric tilt boundary"}, {"member": "Σ5 (310)[001] symmetric tilt boundary"}]}, {"quantity": "migration barrier in the easiest direction less the perfect crystal's, in eV", "methods_and_checks": ["Each migration barrier counts from the lowest state in its own cell, so a boundary that binds the mover can have a higher one than the crystal and still carry more. A migration barrier leaves out the cost of forming the defect. Antisites weren't sought beside a guest, while one of the host's own defects stands for any small group that was found with that atom less or more. Too few measurements could be compared to pass or fail our migration barriers in conducting compounds. The mean error of r²SCAN was 1.56 eV for 3 loosely measured activation energies of guests in films of TiN (205% of their size, with all of ours too high). Such measurements disagree widely, and a film may have open gaps between its grains."], "members": [{"member": "Σ3 (112)[1-10] symmetric tilt boundary"}, {"member": "Σ5 (310)[001] symmetric tilt boundary"}]}, {"quantity": "activation energy of that mover's dilute flux in the easiest direction less the perfect crystal's, in eV (with the segregation energy counted)", "methods_and_checks": ["Each migration barrier counts from the lowest state in its own cell, so a boundary that binds the mover can have a higher one than the crystal and still carry more. A migration barrier leaves out the cost of forming the defect. Antisites weren't sought beside a guest, while one of the host's own defects stands for any small group that was found with that atom less or more. Too few measurements could be compared to pass or fail our migration barriers in conducting compounds. The mean error of r²SCAN was 1.56 eV for 3 loosely measured activation energies of guests in films of TiN (205% of their size, with all of ours too high). Such measurements disagree widely, and a film may have open gaps between its grains."], "members": [{"member": "Σ3 (112)[1-10] symmetric tilt boundary"}, {"member": "Σ5 (310)[001] symmetric tilt boundary"}]}]}